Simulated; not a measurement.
{"formula": "Fr2CdZn3F12", "space_group": "R-3m", "property": "band gap", "method": {"name": "HSE06, without phonons or spin–orbit coupling", "program": "dft", "known_error": "In our tests HSE06 and r²SCAN disagreed on which magnets are half-metals, as on Co₂MnSi and Co₂FeSi, and we have no test of one spin's gap against measurement."}, "notes": ["HSE06 exaggerates a metal's splitting of the spins, and can make a half-metal of one that really has no such gap, or no moments.", "The calculation keeps the crystal's symmetry, so it could miss a gap that needs orbitals or charges to order, or atoms to pair.", "The remaining notes are on the crystal's structure and ground state.", "Nearly all the compounds of Fr from which the hull is built are copies of like elements' compounds, so a missing competing phase is likelier than usual.", "Without a U, r²SCAN can turn an insulating oxide or halide with moments into a metal.", "r²SCAN can give a metal moments that are too large, or that the real one lacks, and can choose the wrong order."], "caution": "The crystal's structure or ground state is in some doubt; see the notes after the results.", "values": {"band_gap_eV": 0.0, "gap_of_one_spin_eV": 6.99, "sizes_of_the_largest_moments_within_atomic_spheres_μB": {"Zn": 0.18, "F": 0.13}}, "structure": {"cell": {"a": 7.427, "c": 18.409}, "sites": [["Fr", "6c", 0, 0, 0.3833], ["Cd", "3a", 0, 0, 0], ["Zn", "9d", 0.5, 0, 0.5], ["F", "18h", 0.1278, 0.8722, 0.1786], ["F", "18h", 0.1449, 0.8551, 0.9374]], "relaxed_in": "r²SCAN", "starting_structure": "a guess, made by putting other elements into another crystal's structure, with its cell estimated from like compounds, by learned potentials and a fit to DFT's volumes"}, "ground_state": {"method": "r²SCAN", "program": "dft", "energy_above_hull_meV_per_atom": 0, "band_gap_eV": 0.0, "band_gap_with_spin_orbit_eV": 0.0, "magnetic_order": "ferromagnetic", "kind_of_order_is_decided_in_this_method": false}, "notes_on_the_results": {"notes": ["It is a half-metal in HSE06: the majority spin has a gap of 6.99 eV, with the Fermi level about 0.7 eV above the gap's lower edge.", "In r²SCAN it is a half-metal too.", "The remaining notes are on the crystal's structure and ground state.", "The magnetic order is undecided, since the lowest states are too close to rank with confidence.", "The ground state's Fermi level lies about 0.6 eV below a gap of about 4.9 eV, with 2 holes between them for every 18 atoms."]}, "run_times": {"this_property": ["HSE06 single point with band energies (18 atoms, 3×3×3 k-mesh, bands at 9 k-points, spin-polarised): 58 s on 32 vCPUs (Intel Xeon)."]}}